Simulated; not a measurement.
{"property": "how strain changes a point defect's energies", "host": "4H-SiC", "formula": "SiC", "defect": "B on a site of Si paired with O on a site of C", "symbol": "B_Si–O_C", "method": "Plane-wave PAW DFT, in a supercell of 400 sites with one k-point at Γ, Gaussian smearing of 0.01 eV and no symmetry, at 0 K and without vibrations, dispersion or spin–orbit coupling. Each charge starts from its own lowest site, structure and spin, which a search of many sites, rebonded shapes and random moves had found in r²SCAN and HSE06, without strain and with an older build. HSE06 relaxed the atoms to 0.005 eV/Å without strain, and to 0.01 at each strain of the series. DD-r²SCAN and r²SCAN each moved the atoms again, without strain. Each method has its own lattice and elastic constants, and its cutoff's middle is 510 eV in HSE06, 570 eV in DD-r²SCAN and 570 eV in r²SCAN. DD-r²SCAN is a dielectric-dependent global hybrid on r²SCAN, whose 15.1% of exact exchange is the inverse of r²SCAN's optical permittivity. G₀W₀ gives only the slope of the host's gap, on r²SCAN's orbitals and lattice and among 6×6×2 k-points. Each relaxed cell was searched for lower electronic states, with an open shell's net spin held. A strained one starts from the unstrained structure and magnetic order, so another form may come lower under strain. Dipoles come from the stress less the perfect supercell's, averaged over the defect's own symmetry. Charged formation energies have Kumagai and Oba's correction, with r²SCAN's static permittivity and its slope in the strain. Their dipoles take the band edge's own slope, in place of the program's estimated offset.", "known_error": "Against measurements, and as a share of their mean size, HSE06 missed the volumes of 12 dopants in Si, Ge, GaAs and diamond by 20% on average, the pressure shifts of 16 levels in Si, Ge, GaAs and InP by 19%, and the traceless dipoles of 6 defects in Si and diamond by 26%, with every clear sign right. Most of those levels' shifts are largely the band's own. No other host was checked, and so no oxide or nitride.", "definitions": "Strain and stress are positive in tension. The conventional cell's a lies along x and its b in the plane of x and y, and tensors are listed as xx, yy, zz, yz, xz and xy. The elastic dipole is minus the formation energy's slope in the strain, with the atoms' chemical potentials fixed. The relaxation volume is that energy's slope in the pressure, where 1 Å³ is 6.24 meV/GPa. It's the crystal's change of volume at a fixed number of sites. An atom's listed neighbours are only its nearest, and may leave out bonds that are over about a tenth longer. A charged defect's values depend on where its electrons go, and have the Fermi level tied to the valence band's top unless they name the conduction band. Where a strain splits either edge, dipoles and slopes take its mean, while the series takes the highest valence state and the lowest conduction one. Under biaxial strain the crystal is a film on the named plane with a free face, and under uniaxial stress a bar along the named direction with free sides, both by linear elasticity. Slopes are for the printed orientation under each equivalent plane or direction. The series takes at each sign the one that lowers the energy most, as if the defect could turn. Each charge is oriented and turned by itself, so the difference of two charges' printed slopes needn't be a level's. The values hold only for the printed form and its copies under the host's symmetry. Any form on an unlike site or along an unlike bond (basal instead of along c, or the reverse) wasn't strained, though it can lie close in energy and have slopes of the other sign.", "notes": [], "host_crystal": {"space_group": "P6_3mc", "a_b_c_Å": {"HSE06": [3.073, 3.073, 10.056], "DD-r²SCAN": [3.069, 3.069, 10.048], "r²SCAN": [3.078, 3.078, 10.077]}, "volume_per_atom_Å3": {"HSE06": 10.28, "DD-r²SCAN": 10.25, "r²SCAN": 10.33}, "bulk_modulus_GPa": {"HSE06": 232, "DD-r²SCAN": 235, "r²SCAN": 227}, "elastic_constants_in_HSE06_GPa": {"C11": 528, "C12": 115, "C13": 57, "C33": 577, "C44": 171, "C66": 207}, "band_gap_eV": {"HSE06": 3.15, "DD-r²SCAN": 3.51, "r²SCAN": 2.61}, "gap_under_pressure_meV_per_GPa": {"HSE06": 2.3, "DD-r²SCAN": 3.0, "r²SCAN": 2.3, "G₀W₀": 4.4}, "dipole_to_add_per_unit_charge_for_the_conduction_band_in_HSE06_eV": [-2.6, -2.6, 6.8, 0.0, 0.0, 0.0]}, "states": [{"charge": 1, "net_spin_μB": 0, "structure_in_HSE06": {"point_group_within_0.1_Å": "m", "in_words": "One O has 3 Si at 1.84 Å, and lies 0.33 Å from a site of C, which in the perfect crystal has 4 neighbours at a mean 1.88 Å. One B has 3 C at 1.63 Å, and lies 0.48 Å from a site of Si, which in the perfect crystal has 4 neighbours at a mean 1.88 Å.", "nearest_atoms_Å": ["O 0.00 -1.27 -0.46", "B 0.00 1.27 0.45", "C -1.40 1.67 -0.26", "C 1.40 1.67 -0.26", "C 0.00 0.87 2.03", "Si -1.56 -1.91 0.27", "Si 1.56 -1.91 0.27", "Si 0.00 -1.01 -2.28"]}, "Bader_charges_and_volumes_in_HSE06": "O -1.71 e and 13.1 Å³; B +1.90 e and 3.1 Å³; the perfect host's C -2.87 e and 16.3 Å³; the perfect host's Si +2.87 e and 4.3 Å³", "elastic_dipole_eV": {"HSE06": [-12.8, 1.7, -17.0, 5.2, 0.0, 0.0], "DD-r²SCAN": [-13.1, 1.7, -17.2, 5.2, 0.0, 0.0], "r²SCAN": [-12.5, 1.9, -16.7, 5.1, 0.0, 0.0]}, "relaxation_volume_Å3": {"HSE06": -6.5, "DD-r²SCAN": -6.5, "r²SCAN": -6.4}, "relaxation_volume_with_the_Fermi_level_at_the_conduction_band_Å3": {"HSE06": -6.1, "DD-r²SCAN": -6.1, "r²SCAN": -6.1}, "slopes_of_the_formation_energy": {"meV_per_%_of_biaxial_strain": {"(0 0 1)": {"HSE06": 77, "DD-r²SCAN": 83, "r²SCAN": 76}}, "meV_per_%_of_strain_under_uniaxial_stress": {"[1 0 0]": {"HSE06": 118, "DD-r²SCAN": 122, "r²SCAN": 117}, "[1 1 0], [0 1 0]": {"HSE06": -13, "DD-r²SCAN": -12, "r²SCAN": -13}}}}, {"charge": 0, "net_spin_μB": 1, "structure_in_HSE06": {"point_group_within_0.04_Å": "m", "in_words": "One B has 3 C at 1.64 to 1.65 Å, and lies 0.54 Å from a site of Si, which in the perfect crystal has 4 neighbours at a mean 1.88 Å. One O has 3 Si at 1.82 to 1.84 Å, and lies 0.36 Å from a site of C, which in the perfect crystal has 4 neighbours at a mean 1.88 Å. The largest moments, in μB, are 0.19 on B.", "nearest_atoms_Å": ["B -1.13 -0.65 0.47", "O 1.13 0.65 -0.47", "C -0.73 -2.07 -0.27", "C -2.16 0.40 -0.27", "C -0.74 -0.43 2.06", "Si 0.89 0.51 -2.27", "Si 2.45 -0.39 0.27", "Si 0.89 2.32 0.27"]}, "Bader_charges_and_volumes_in_HSE06": "B +1.72 e and 3.8 Å³; O -1.72 e and 13.1 Å³", "elastic_dipole_eV": {"HSE06": [-1.6, -9.3, -13.4, -2.7, -4.7, 6.7], "DD-r²SCAN": [-1.6, -9.6, -13.3, -2.8, -4.8, 7.0], "r²SCAN": [-1.3, -9.0, -13.1, -2.7, -4.6, 6.7]}, "relaxation_volume_Å3": {"HSE06": -5.6, "DD-r²SCAN": -5.6, "r²SCAN": -5.5}, "slopes_of_the_formation_energy": {"meV_per_%_of_biaxial_strain": {"(0 0 1)": {"HSE06": 82, "DD-r²SCAN": 88, "r²SCAN": 80}}, "meV_per_%_of_strain_under_uniaxial_stress": {"[1 0 0], [1 1 0]": {"HSE06": -15, "DD-r²SCAN": -13, "r²SCAN": -14}, "[0 1 0]": {"HSE06": 127, "DD-r²SCAN": 132, "r²SCAN": 125}}}}], "levels": [{"transition": "(+1/0)", "above_the_valence_band_eV": {"HSE06": 2.78, "DD-r²SCAN": 2.93, "r²SCAN": 2.3}, "growth_of_its_distance_from_the_valence_band_meV_per_GPa": {"HSE06": 5, "DD-r²SCAN": 6, "r²SCAN": 6}, "growth_of_its_distance_from_the_conduction_band_meV_per_GPa": {"HSE06": -3, "DD-r²SCAN": -3, "r²SCAN": -3}}], "agreement_of_the_methods": "Each of the defect's volumes and slopes has 3 methods. Of the 10 that aren't close to zero, they agree on every sign, and their range is a median 6% of the largest size. They agree on the order of the charges' volumes.", "series_in_HSE06": {"hydrostatic_pressure": {"volume_change_%": [-1.5, 0.0, 1.5], "pressure_GPa": [3.6, 0.0, -3.38], "band_gap_eV": [3.153, 3.146, 3.138], "charge_+1": {"change_in_formation_energy_meV": [-144, 0, 137], "the_same_at_the_conduction_band_meV": [-137, 0, 129], "mean_distance_from_O_to_its_3_nearest_Si_Å": [1.832, 1.84, 1.849], "mean_distance_from_B_to_its_3_nearest_C_Å": [1.619, 1.627, 1.635]}, "charge_0": {"change_in_formation_energy_meV": [-126, 0, 118], "mean_distance_from_B_to_its_3_nearest_C_Å": [1.637, 1.646, 1.654], "mean_distance_from_O_to_its_3_nearest_Si_Å": [1.825, 1.833, 1.842]}, "(+1/0)_above_the_valence_band_eV": [2.794, 2.775, 2.756]}, "biaxial_strain_on_(0 0 1)": {"strain_%": [-2.0, -1.0, 0.0, 1.0, 2.0], "stress_GPa": [-13.7, -6.58, 0.0, 6.06, 11.62], "volume_change_per_unit_strain": 1.8, "band_gap_eV": [2.986, 3.073, 3.146, 3.145, 3.042], "rise_of_the_valence_top_beyond_its_mean_slope_meV": [13, 3, 0, 64, 161], "charge_+1": {"change_in_formation_energy_meV": [-185, -84, 0, 129, 270], "the_same_at_the_conduction_band_meV": [-345, -158, 0, 128, 166], "mean_distance_from_O_to_its_3_nearest_Si_Å": [1.826, 1.833, 1.84, 1.848, 1.856], "mean_distance_from_B_to_its_3_nearest_C_Å": [1.611, 1.619, 1.627, 1.635, 1.642]}, "charge_0": {"change_in_formation_energy_meV": [-223, -96, 0, 68, 110], "mean_distance_from_B_to_its_3_nearest_C_Å": [1.629, 1.638, 1.646, 1.653, 1.661], "mean_distance_from_O_to_its_3_nearest_Si_Å": [1.816, 1.825, 1.833, 1.842, 1.851]}, "(+1/0)_above_the_valence_band_eV": [2.737, 2.763, 2.775, 2.715, 2.616]}, "uniaxial_stress_along_[1 0 0]_unless_another_is_named": {"strain_%": [-1.0, 0.0, 1.0], "stress_GPa": [-5.12, 0.0, 4.87], "volume_change_per_unit_strain": 0.71, "band_gap_eV": [3.04, 3.146, 3.069], "rise_of_the_valence_top_beyond_its_mean_slope_meV": [55, 0, 50], "charge_+1": {"direction": ["[1 0 0]", null, "[1 1 0]"], "change_in_formation_energy_meV": [-67, 0, 31], "the_same_at_the_conduction_band_meV": [-173, 0, -46], "mean_distance_from_O_to_its_3_nearest_Si_Å": [1.834, 1.84, 1.841], "mean_distance_from_B_to_its_3_nearest_C_Å": [1.621, 1.627, 1.629]}, "charge_0": {"direction": ["[0 1 0]", null, "[1 0 0]"], "change_in_formation_energy_meV": [-133, 0, -23], "mean_distance_from_B_to_its_3_nearest_C_Å": [1.64, 1.646, 1.647], "mean_distance_from_O_to_its_3_nearest_Si_Å": [1.826, 1.833, 1.835]}, "(+1/0)_above_the_valence_band_eV": [2.71, 2.775, 2.721]}}, "run_times": ["HSE06 relaxation and search for lower states of the perfect supercell, in the DFT code (400 atoms): 40 s on one H200.", "HSE06 relaxation and search for lower states, in the DFT code, 2 runs (400 atoms): 37 to 41 s each on one H200.", "HSE06 relaxations and searches for lower states under strain of the perfect supercell, in the DFT code, 3 runs (400 atoms): 72 to 78 s each on one H200.", "HSE06 relaxations and searches for lower states under strain of the perfect supercell, in the DFT code, 2 runs (400 atoms): 73 to 140 s each on one H100.", "HSE06 relaxations and searches for lower states under strain, in the DFT code, 2 runs (400 atoms): 253 to 260 s each on one H200.", "DD-r²SCAN relaxation and search for lower states of the perfect supercell, in the DFT code (400 atoms): 55 s on one H200.", "DD-r²SCAN relaxation and search for lower states, in the DFT code, 2 runs (400 atoms): 53 to 54 s each on one H200.", "r²SCAN relaxation and search for lower states of the perfect supercell, in the DFT code (400 atoms): 135 s on 16 vCPUs (AMD EPYC).", "r²SCAN relaxation and search for lower states, in the DFT code, 2 runs (400 atoms): 227 to 451 s each on 16 vCPUs (Intel Xeon)."]}